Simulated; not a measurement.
{"reaction": "Ni(dmap)2 + CH3CH(CH3)OH → Ni(CH3CH(CH3)O)(dmap) + Hdmap", "what": "Protolysis in the gas: the CH3CH(CH3)O of CH3CH(CH3)OH takes the place of dmap on Ni, and that leaves with its H.", "abbreviations": {"Hdmap": "1-dimethylamino-2-propanol, C5H13NO", "dmap": "1-dimethylamino-2-propoxide, C5H12NO", "CH3CH(CH3)O": "isopropoxide"}, "about": "One reaction of two uncharged molecules in the gas. The first is a precursor for atomic layer or chemical vapour deposition, a fragment of one or the product of its earlier exchanges, and the other a co-reactant, etchant, by-product or radical that it may meet. Such reactions run where doses overlap, and are only analogues of those on a surface. The reaction was listed by rule, so the same pair may react faster in another way, and its molecules may never have been made. Each is taken as a monomer, though some, such as BH3 and many of Al's, dimerise. Formulas show which atoms are joined, and no multiple bonds.", "method": {"program": "PySCF 2.15.1, in Gaussian basis sets with density fitting. Elements beyond Kr have scalar-relativistic core potentials, and lighter ones no relativity.", "search": "The learned potential OrbMol-v2 searched each molecule's shapes, conformers and spins. It sought the path from random guesses with the bonds half made, and by drawing the free molecules together, and followed each saddle down on both sides. Isomers of one complex are taken to interconvert freely.", "structures": "The lowest few forms of each molecule and the lowest path's saddles were relaxed in ωB97X-D3(BJ), in def2-TZVP with def2-SVP on C and H. So were that path's intermediates, and the reactants' complex and the deepest one where the potential binds them by over 34 kJ/mol, in one whole spin. That functional also gave the harmonic vibrations (by finite differences), the dipoles, the Mayer bond orders and the Hirshfeld charges, whose free atoms are spherical, spin-restricted Hartree–Fock ones.", "energies": "Single points on those structures in def2-TZVPD, with no counterpoise correction. ωB97M-V is the main method, and each molecule has the spin that is lowest in it. Open shells are unrestricted, and so is a singlet saddle, pair's complex or molecule with a partly filled d shell, where ωB97X-D3(BJ) finds that lower. Those states were tested for stability only in that functional, from which the others start. The d⁰ molecules of Cr, Ru and Os were tested too, unless a doubt says otherwise, but are taken as open shells only where all four functionals prefer that by 8 kJ/mol or more, since exact exchange favours it. Other singlet molecules are restricted and untested. r²SCAN has no exact exchange, and usually puts barriers too low. Spin–orbit coupling is left out, but for the levels of free O, OH and halogen atoms, which are from separate first-order PBE0 runs in our DFT code.", "thermal_terms": "Ideal gases at 1 bar, of rigid rotors with unscaled harmonic vibrations, each in one conformer. The entropy of modes under about 100 cm⁻¹ is damped by Grimme's formula. All the methods share these terms.", "rates": "Transition-state theory from the free reactants over each saddle, with Eckart's tunnelling. That is in series with their meeting, as hard spheres 5 Å across, and with the products' parting, by detailed balance with such a meeting (or for a single product, with its falling apart at kT/h). They're forward rates, in the limit of high pressure, with any complex in a steady state. An error of 10 kJ/mol changes one eightfold at 300 °C. The shared entropies' error can be tenfold too, and isn't in the spread."}, "known_errors": ["Against measurements on small molecules, ωB97M-V missed three of our five marks. Its reaction enthalpies are off by 7 kJ/mol on average (8%) in 27 cases with no transition metal, which passed, and by 20 (24%) in 14 with one, which missed. Its 16 rates of abstraction are off threefold on average, which passed. Its 12 other rates are off twentyfold, and their changes between like cases by 106%, which missed. The worst are its only two of transition metals: Ti(NMe2)4 with NH3 is ten million times too slow, for no known reason, and Fe(CO)4 with H2, which changes spin, 20,000 times too fast. Its 20 activation energies are off by 7 kJ/mol (42%), which missed. In that order CCSD(T), which lacks that Ti case, is off by 6%, 16%, elevenfold, eightfold and 21%. Four more cases have no calculated rate. Nearly all the rates are of silanes and germanes, and none is of Mo, W, Ru, Rh or Ir, nor of an exchange between centres, a silylation, an addition to an oxo or a transfer of O.", "In 47 random cases with a rate, most of them small, a separate search from other random starts gave one over ten times higher in 1 (2%), by 300,000 times, and over ten times lower in 2.", "DFT refines only the potential's lowest saddle for a stage, unless that fails. "], "molecules": {"Ni(dmap)2": {"spin": "singlet", "other_spins_over_it_kJ_mol": {"triplet": {"ωB97M-V": 12.9, "PW6B95-D3(BJ)": 12.9, "PBE0-D3(BJ)": 5.3, "r²SCAN-D4": 21.1}}, "reacting_bonds": ["Ni–O 1.84 Å, order 0.71; summed over that group's 2 donor atoms, 1.19"], "charges_e": ["Ni +0.17"], "dipole_D": 0.41, "symmetry_number": 2}, "CH3CH(CH3)OH": {"spin": "singlet", "reacting_bonds": ["H–O 0.96 Å, order 0.98"], "dipole_D": 1.7, "symmetry_number": 1}, "Ni(CH3CH(CH3)O)(dmap)": {"spin": "triplet", "other_spins_over_it_kJ_mol": {"singlet, as one determinant that mixes spins (⟨S²⟩ is 0.66 in ωB97M-V), so the pure spin's gap can be twice this": {"ωB97M-V": 41.5, "PW6B95-D3(BJ)": 34.8, "PBE0-D3(BJ)": 40.3, "r²SCAN-D4": 36.6}}, "reacting_bonds": ["Ni–O 1.79 Å, order 0.87"], "charges_e": ["Ni +0.34"], "dipole_D": 2.78, "symmetry_number": 1}, "Hdmap": {"spin": "singlet", "reacting_bonds": ["H–O 0.97 Å, order 0.96"], "dipole_D": 2.67, "symmetry_number": 1}}, "reaction_enthalpy_at_298_K_kJ_mol": {"ωB97M-V": 82.7, "PW6B95-D3(BJ)": 77.9, "PBE0-D3(BJ)": 68.6, "r²SCAN-D4": 85.1, "range": "16.5 kJ/mol, 21% of their mean size", "signs": "agree"}, "of_which_zero_point_kJ_mol": -5.9, "reaction_entropy_at_298_K_J_mol_K": 58.8, "ωB97M-V_reaction_free_energy_at_1_bar_kJ_mol": {"100 °C": 61.5, "200 °C": 56.9, "300 °C": 52.4, "400 °C": 48.1}, "paths": [{"whole_spin": "singlet", "tries": 92, "path": "The lowest found. A lower one may exist.", "stages": [{"saddle_between": "the reactants' complex and the products' complex, by descents on the potential, whose saddle is like this one", "imaginary_mode_cm-1": "546i", "enthalpy_over_the_free_reactants_at_298_K_kJ_mol": {"ωB97M-V": 14.0, "PW6B95-D3(BJ)": 11.4, "PBE0-D3(BJ)": 3.9, "r²SCAN-D4": 18.3, "range": "14.4 kJ/mol, 121% of their mean size", "signs": "agree"}, "of_which_zero_point_kJ_mol": -4.1, "entropy_at_298_K_J_mol_K": -190.8, "parting": ["Ni–N 2.05 Å, order 0.40; summed over that group's 2 donor atoms, 0.75", "H–O 1.26 Å, order 0.41"], "forming": ["Ni–O 2.20 Å, order 0.30", "H–O 1.16 Å, order 0.56"], "charge_on_the_first_reactants_atoms_e": 0.16, "spin_on_them": -0.04, "structure_Å": "Ni 0.00 0.00 0.00; C -2.65 0.56 3.37; H -3.03 1.60 3.37; H -1.78 0.52 4.05; H -3.43 -0.10 3.77; C -2.24 0.17 1.96; H -3.13 0.23 1.31; O -1.27 1.05 1.44; C -1.70 -1.27 1.94; H -2.50 -2.00 2.19; H -0.91 -1.36 2.70; N -1.11 -1.61 0.63; C -2.15 -1.84 -0.38; H -2.78 -0.95 -0.49; H -1.66 -2.04 -1.34; H -2.79 -2.70 -0.09; C -0.24 -2.79 0.73; H -0.82 -3.68 1.03; H 0.22 -2.96 -0.25; H 0.55 -2.61 1.47; C 0.33 -0.42 -3.99; H 0.76 0.19 -4.79; H 0.53 -1.48 -4.21; H -0.77 -0.28 -3.98; C 0.90 -0.06 -2.62; H 2.00 -0.21 -2.67; O 0.35 -0.87 -1.62; C 0.63 1.40 -2.28; H 1.22 2.11 -2.90; H -0.44 1.61 -2.44; N 0.90 1.63 -0.84; C 0.33 2.90 -0.37; H 0.78 3.75 -0.91; H -0.76 2.90 -0.53; H 0.51 2.99 0.71; C 2.34 1.60 -0.56; H 2.86 2.39 -1.13; H 2.76 0.62 -0.83; H 2.49 1.74 0.52; C 1.89 0.63 4.12; H 0.95 1.04 4.52; H 2.39 0.06 4.92; H 2.54 1.49 3.85; C 1.62 -0.22 2.89; H 0.99 -1.08 3.21; C 2.92 -0.81 2.31; H 3.42 -1.47 3.04; H 2.70 -1.39 1.40; H 3.61 0.00 2.04; O 0.97 0.53 1.90; H -0.24 0.87 1.95"}], "lowest_complexes_found": [{"what": "the reactants' complex", "enthalpy_over_the_free_reactants_at_298_K_kJ_mol": {"ωB97M-V": -48.7, "PW6B95-D3(BJ)": -45.2, "PBE0-D3(BJ)": -47.1, "r²SCAN-D4": -48.4, "range": "3.5 kJ/mol, 7% of their mean size", "signs": "agree"}, "entropy_at_298_K_J_mol_K": -175.4, "parting": ["Ni–O 1.86 Å, order 0.63; summed over that group's 2 donor atoms, 1.12", "H–O 0.99 Å, order 0.89"], "forming": ["Ni–O 3.26 Å, order 0.02", "H–O 1.76 Å, order 0.12"], "charge_on_the_first_reactants_atoms_e": 0.09}]}, {"whole_spin": "triplet", "tries": 208, "path": "The lowest found. A lower one may exist.", "stages": [{"saddle_between": "the reactants' complex and the products' complex, by descents on the potential, whose saddle is like this one", "imaginary_mode_cm-1": "793i", "enthalpy_over_the_free_reactants_at_298_K_kJ_mol": {"ωB97M-V": -42.6, "PW6B95-D3(BJ)": -33.0, "PBE0-D3(BJ)": -45.3, "r²SCAN-D4": -33.5, "range": "12.3 kJ/mol, 32% of their mean size", "signs": "agree"}, "of_which_zero_point_kJ_mol": -10.1, "entropy_at_298_K_J_mol_K": -169.5, "parting": ["Ni–O 2.11 Å, order 0.41; summed over that group's 2 donor atoms, 0.71", "H–O 1.20 Å, order 0.49"], "forming": ["Ni–O 2.04 Å, order 0.43", "H–O 1.23 Å, order 0.47"], "charge_on_the_first_reactants_atoms_e": 0.08, "spin_on_them": 1.94, "structure_Å": "Ni 0.00 0.00 0.00; C -0.37 -0.03 -3.98; H 0.24 0.35 -4.82; H -1.16 0.71 -3.75; H -0.86 -0.96 -4.30; C 0.47 -0.30 -2.73; H 1.24 -1.05 -3.01; O -0.32 -0.78 -1.69; C 1.19 0.99 -2.30; H 0.47 1.82 -2.30; H 2.02 1.25 -2.99; N 1.69 0.86 -0.92; C 2.77 -0.12 -0.80; H 3.05 -0.21 0.26; H 2.43 -1.10 -1.16; H 3.66 0.18 -1.39; C 2.12 2.15 -0.37; H 1.28 2.86 -0.42; H 2.39 2.02 0.69; H 2.99 2.55 -0.93; C -0.07 0.04 4.28; H -0.72 0.93 4.24; H 0.92 0.37 4.64; H -0.49 -0.67 5.01; C 0.07 -0.58 2.89; H 0.74 -1.46 2.98; O 0.64 0.32 1.98; C -1.30 -1.06 2.39; H -2.02 -0.24 2.49; H -1.68 -1.91 3.00; N -1.25 -1.43 0.96; C -0.55 -2.70 0.76; H 0.48 -2.64 1.15; H -1.07 -3.53 1.26; H -0.49 -2.89 -0.32; C -2.58 -1.50 0.36; H -3.18 -2.32 0.81; H -3.11 -0.55 0.51; H -2.47 -1.67 -0.72; C -2.59 2.25 -0.60; H -3.66 2.51 -0.59; H -2.05 3.01 -1.19; H -2.46 1.28 -1.11; C -2.02 2.18 0.81; H -2.60 1.44 1.39; C -2.12 3.52 1.54; H -1.69 3.44 2.55; H -3.17 3.85 1.63; H -1.56 4.29 0.99; O -0.67 1.79 0.73; H -0.10 1.23 1.63"}]}], "rates": {"whole_spin": "triplet", "°C": [100, 200, 300, 400], "log10_rate_constant_cm3_per_molecule_and_s": {"ωB97M-V": [-18.2, -15.8, -14.3, -13.2], "PW6B95-D3(BJ)": [-17.5, -15.3, -13.8, -13.0], "PBE0-D3(BJ)": [-16.2, -14.2, -13.0, -12.2], "r²SCAN-D4": [-18.5, -16.1, -14.5, -13.4], "range": [2.3, 1.9, 1.5, 1.2]}, "ωB97M-V_log10_chance_per_collision": [-8.7, -6.4, -4.9, -3.8], "ωB97M-V_limited_at_300_°C_by": "the products' parting, so this is only a ceiling, and the need to line up can make the real rate far lower", "ωB97M-V_tunnelling_factor_at_the_highest_saddle": [1.0, 1.0, 1.0, 1.0]}, "doubts": ["Some of these results are doubtful; see the notes after them."], "notes_on_the_results": {"doubts": ["The singlet saddle mixes spins (⟨S²⟩ is 0.78 in ωB97M-V, for 0), so one determinant describes it poorly, and nothing was projected out.", "The rate is the triplet path's, which the reactants in their lowest spins can reach only by a change of spin. That crossing wasn't calculated, and can make it far slower.", "The singlet path, which the reactants enter with no crossing, gives a log10 rate constant of -17.6 at 300 °C in ωB97M-V, which is what would remain if they never crossed on the way in.", "Its highest saddle lies below the free reactants in electronic energy, where transition-state theory overstates the rate. No barrier was sought on the way into the complex before it."]}, "run_times": ["search over shapes, conformers and spins, with the learned potential OrbMol-v2, 2 runs (31 to 39 atoms): 266 to 280 s each on 16 vCPUs (AMD EPYC).", "ωB97X-D3(BJ) relaxations and vibrations, and single points in four functionals, in PySCF (39 atoms): 8,293 s on 32 vCPUs (AMD EPYC).", "search over shapes, conformers and spins, with the learned potential OrbMol-v2, 2 runs (12 to 20 atoms): 19 to 74 s each on 4 vCPUs (AMD EPYC).", "ωB97X-D3(BJ) relaxations and vibrations, and single points in four functionals, in PySCF (12 atoms): 201 s on 4 vCPUs (AMD EPYC).", "ωB97X-D3(BJ) relaxations and vibrations, and single points in four functionals, in PySCF (31 atoms): 15,027 s on 16 vCPUs (AMD EPYC).", "ωB97X-D3(BJ) relaxations and vibrations, and single points in four functionals, in PySCF (20 atoms): 757 s on 8 vCPUs (AMD EPYC).", "search for a reaction's path, with the learned potential OrbMol-v2, 2 runs (51 atoms): 2,495 to 4,654 s each on 16 vCPUs (AMD EPYC, Intel Xeon).", "ωB97X-D3(BJ) saddle search and vibrations, and single points in four functionals, in PySCF, 2 runs (51 atoms): 32,947 to 41,821 s each on 32 vCPUs (AMD EPYC, Intel Xeon).", "a repeat in ωB97X-V in PySCF, with no result as it passed its time limit: 60,004 s on 32 vCPUs (AMD EPYC).", "ωB97X-D3(BJ) relaxation of a complex, its vibrations, and single points in four functionals, in PySCF (51 atoms): 41,025 s on 32 vCPUs (AMD EPYC).", "search for a reaction's path, with the learned potential OrbMol-v2 (51 atoms): 2,592 s on 32 vCPUs (Intel Xeon)."]}